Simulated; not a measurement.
{"formula": "Bi2RuO6", "space_group": "C2/m", "property": "Bader charges", "method": {"name": "r²SCAN, with Bader's analysis of the density", "program": "our DFT code", "known_error": "In our tests on over 100 crystals, our DFT code's and VASP's mean charges of an element differed by 0.01 e in the median, and by about 0.3 e at most, in perchlorates, where our DFT code's match a calculation with all the electrons."}, "notes": ["Sites are numbered by element in the order of the structure's list, and are given only where an element's atoms differ by 0.05 e or more.", "A Bader charge is not an oxidation state: in a salt it's usually smaller, and in an alloy it also counts how the atoms share the space.", "Our own script averages the atoms' charges, and gives any maximum of the density on a bond between two like atoms of a non-metal or metalloid to those atoms.", "The values leave out spin–orbit coupling.", "The remaining notes are on the crystal's structure and ground state.", "The ground state's band edges weren't searched for again with spin–orbit coupling, so its gap with that may be too wide. The ground state's two gaps alone don't show whether spin–orbit coupling has inverted the bands.", "The magnetic orders were compared without spin–orbit coupling, which is strong on Ru, and can change which is lowest.", "r²SCAN can choose the wrong magnetic order, or give one to a crystal that really has none."], "caution": "The crystal's structure or ground state is in some doubt; see the notes after the results.", "values": {"mean_charges_e": {"Bi": 2.04, "Ru": 2.23, "O": -1.05}, "charges_of_unlike_sites_e": {"O1": -0.96, "O2": -1.24, "O3": -1.22, "O4": -0.95, "O5": -0.89, "O6": -1.05}, "mean_basin_volumes_Å3": {"Bi": 17.2, "Ru": 9.6, "O": 12.5}}, "structure": {"cell": {"a": 15.846, "b": 3.809, "c": 8.064, "beta": 102}, "sites": [["Bi", "4i", 0.1629, 0, 0.0712], ["Bi", "4i", 0.177, 0, 0.6068], ["Ru", "4i", 0.4977, 0, 0.2951], ["O", "4i", 0.0045, 0, 0.7016], ["O", "4i", 0.2312, 0, 0.3635], ["O", "4i", 0.2549, 0, 0.8826], ["O", "4i", 0.3887, 0, 0.1693], ["O", "4i", 0.4258, 0, 0.8363], ["O", "4i", 0.4222, 0, 0.4894]], "relaxed_in": "r²SCAN", "starting_structure": "a guess, made by putting other elements into another crystal's structure, and relaxing or resizing it with learned potentials"}, "ground_state": {"method": "r²SCAN", "program": "our DFT code", "energy_above_hull_meV_per_atom": 0, "magnetic_order": "antiferromagnetic"}, "notes_on_the_results": {"notes": ["The remaining notes are on the crystal's structure and ground state.", "Without a U, the gap in r²SCAN of a compound with moments on an open d shell can be several times too narrow."]}, "run_times": {"this_property": ["Our DFT code, r²SCAN single point with Bader charges (36 atoms, 96 k-points, spin-polarised): 1.9 min on 16 vCPUs (Intel Xeon)."]}}